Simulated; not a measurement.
{"property": "how strain changes a point defect's energies", "host": "4H-SiC", "formula": "SiC", "defect": "F on a site of C paired with Ge on a site of Si", "symbol": "F_C–Ge_Si", "method": "Plane-wave PAW DFT, in a supercell of 400 sites with one k-point at Γ, Gaussian smearing of 0.01 eV and no symmetry, at 0 K and without vibrations, dispersion or spin–orbit coupling. Each charge starts from its own lowest site, structure and spin, which a search of many sites, rebonded shapes and random moves had found in r²SCAN and HSE06, without strain and with an older build. HSE06 relaxed the atoms to 0.005 eV/Å without strain, and to 0.01 at each strain of the series. DD-r²SCAN and r²SCAN each moved the atoms again, without strain. Each method has its own lattice and elastic constants, and its cutoff's middle is 510 eV in HSE06, 570 eV in DD-r²SCAN and 570 eV in r²SCAN. DD-r²SCAN is a dielectric-dependent global hybrid on r²SCAN, whose 15.1% of exact exchange is the inverse of r²SCAN's optical permittivity. G₀W₀ gives only the slope of the host's gap, on r²SCAN's orbitals and lattice and among 6×6×2 k-points. Each relaxed cell was searched for lower electronic states, with an open shell's net spin held. A strained one starts from the unstrained structure and magnetic order, so another form may come lower under strain. Dipoles come from the stress less the perfect supercell's, averaged over the defect's own symmetry. Charged formation energies have Kumagai and Oba's correction, with r²SCAN's static permittivity and its slope in the strain. Their dipoles take the band edge's own slope, in place of the program's estimated offset.", "known_error": "Against measurements, and as a share of their mean size, HSE06 missed the volumes of 12 dopants in Si, Ge, GaAs and diamond by 20% on average, the pressure shifts of 16 levels in Si, Ge, GaAs and InP by 19%, and the traceless dipoles of 6 defects in Si and diamond by 26%, with every clear sign right. Most of those levels' shifts are largely the band's own. No other host was checked, and so no oxide or nitride.", "definitions": "Strain and stress are positive in tension. The conventional cell's a lies along x and its b in the plane of x and y, and tensors are listed as xx, yy, zz, yz, xz and xy. The elastic dipole is minus the formation energy's slope in the strain, with the atoms' chemical potentials fixed. The relaxation volume is that energy's slope in the pressure, where 1 Å³ is 6.24 meV/GPa. It's the crystal's change of volume at a fixed number of sites. An atom's listed neighbours are only its nearest, and may leave out bonds that are over about a tenth longer. A charged defect's values depend on where its electrons go, and have the Fermi level tied to the valence band's top unless they name the conduction band. Where a strain splits either edge, dipoles and slopes take its mean, while the series takes the highest valence state and the lowest conduction one. Under biaxial strain the crystal is a film on the named plane with a free face, and under uniaxial stress a bar along the named direction with free sides, both by linear elasticity. Slopes are for the printed orientation under each equivalent plane or direction. The series takes at each sign the one that lowers the energy most, as if the defect could turn. Each charge is oriented and turned by itself, so the difference of two charges' printed slopes needn't be a level's. The values hold only for the printed form and its copies under the host's symmetry. Any form on an unlike site or along an unlike bond (basal instead of along c, or the reverse) wasn't strained, though it can lie close in energy and have slopes of the other sign.", "notes": ["By the search it can also take the charge -1, at which it wasn't strained."], "host_crystal": {"space_group": "P6_3mc", "a_b_c_Å": {"HSE06": [3.073, 3.073, 10.056], "DD-r²SCAN": [3.069, 3.069, 10.048], "r²SCAN": [3.078, 3.078, 10.077]}, "volume_per_atom_Å3": {"HSE06": 10.28, "DD-r²SCAN": 10.25, "r²SCAN": 10.33}, "bulk_modulus_GPa": {"HSE06": 232, "DD-r²SCAN": 235, "r²SCAN": 227}, "elastic_constants_in_HSE06_GPa": {"C11": 528, "C12": 115, "C13": 57, "C33": 577, "C44": 171, "C66": 207}, "band_gap_eV": {"HSE06": 3.15, "DD-r²SCAN": 3.51, "r²SCAN": 2.61}, "gap_under_pressure_meV_per_GPa": {"HSE06": 2.3, "DD-r²SCAN": 3.0, "r²SCAN": 2.3, "G₀W₀": 4.4}, "dipole_to_add_per_unit_charge_for_the_conduction_band_in_HSE06_eV": [-2.6, -2.6, 6.8, 0.0, 0.0, 0.0]}, "states": [{"charge": 3, "net_spin_μB": 0, "structure_in_HSE06": {"point_group_within_0.1_Å": "m", "in_words": "One Ge has 3 C at 1.88 Å, and lies 0.34 Å from a site of Si, which in the perfect crystal has 4 neighbours at a mean 1.89 Å. One F has 1 Si at 1.86 Å, and lies 0.24 Å from a site of C, which in the perfect crystal has 4 neighbours at a mean 1.88 Å. The host's other largest moves are Si by 0.35 Å and Si by 0.35 Å.", "nearest_atoms_Å": ["Ge 0.00 -0.10 -1.18", "F 0.00 0.10 1.18", "Si 0.00 1.87 1.75", "C 1.60 -1.03 -1.49", "C -1.60 -1.03 -1.49", "C 0.00 1.75 -1.50", "Si 1.83 -1.15 1.80", "Si -1.83 -1.15 1.80"]}, "Bader_charges_and_volumes_in_HSE06": "Ge +1.59 e and 10.6 Å³; F -0.92 e and 11.6 Å³; the perfect host's C -2.87 e and 16.3 Å³; the perfect host's Si +2.87 e and 4.3 Å³", "elastic_dipole_eV": {"HSE06": [16.8, 14.7, 0.7, -0.5, 0.0, 0.0], "DD-r²SCAN": [16.8, 14.5, 0.5, -0.5, 0.0, 0.0], "r²SCAN": [17.2, 15.1, 0.8, -0.5, 0.0, 0.0]}, "relaxation_volume_Å3": {"HSE06": 7.4, "DD-r²SCAN": 7.2, "r²SCAN": 7.7}, "relaxation_volume_with_the_Fermi_level_at_the_conduction_band_Å3": {"HSE06": 8.5, "DD-r²SCAN": 8.6, "r²SCAN": 8.8}, "slopes_of_the_formation_energy": {"meV_per_%_of_biaxial_strain": {"(0 0 1)": {"HSE06": -314, "DD-r²SCAN": -312, "r²SCAN": -321}}, "meV_per_%_of_strain_under_uniaxial_stress": {"[1 0 0]": {"HSE06": -137, "DD-r²SCAN": -138, "r²SCAN": -141}, "[1 1 0], [0 1 0]": {"HSE06": -118, "DD-r²SCAN": -118, "r²SCAN": -122}}}}, {"charge": 1, "net_spin_μB": 0, "structure_in_HSE06": {"point_group_within_0.1_Å": "1", "in_words": "One Ge has 3 C at 1.94 to 2.04 Å, and lies 0.19 Å from a site of Si, which in the perfect crystal has 4 neighbours at a mean 1.89 Å. One F lies between the sites, with 2 Si at 1.79 Å. A site of C, which in the perfect crystal has 4 neighbours at a mean 1.88 Å, is empty, with 1 Ge at 1.84 Å, 1 Si at 1.94 Å and 2 Si at 2.14 to 2.22 Å from its middle. The host's other largest moves are Si by 0.34 Å.", "nearest_atoms_Å": ["Ge 1.24 0.37 0.65", "F -0.94 -0.03 -0.59", "Si -0.38 -0.30 -2.27", "Si -2.07 0.68 0.59", "Si -0.17 -2.13 0.68", "C 2.86 -0.40 -0.07", "C 1.26 0.54 2.59", "C 1.19 2.27 -0.07"]}, "Bader_charges_and_volumes_in_HSE06": "Ge +1.11 e and 12.8 Å³; F -1.01 e and 9.9 Å³", "elastic_dipole_eV": {"HSE06": [13.5, 3.7, 11.5, -2.4, 3.7, -8.9], "DD-r²SCAN": [13.8, 3.6, 11.5, -2.5, 4.0, -9.3], "r²SCAN": [13.8, 4.3, 11.7, -2.4, 3.7, -8.7]}, "relaxation_volume_Å3": {"HSE06": 6.6, "DD-r²SCAN": 6.6, "r²SCAN": 7.0}, "relaxation_volume_with_the_Fermi_level_at_the_conduction_band_Å3": {"HSE06": 7.0, "DD-r²SCAN": 7.1, "r²SCAN": 7.4}, "slopes_of_the_formation_energy": {"meV_per_%_of_biaxial_strain": {"(0 0 1)": {"HSE06": -150, "DD-r²SCAN": -153, "r²SCAN": -160}}, "meV_per_%_of_strain_under_uniaxial_stress": {"[1 0 0]": {"HSE06": -118, "DD-r²SCAN": -123, "r²SCAN": -121}, "[1 1 0]": {"HSE06": 64, "DD-r²SCAN": 67, "r²SCAN": 55}, "[0 1 0]": {"HSE06": -123, "DD-r²SCAN": -127, "r²SCAN": -125}}}}, {"charge": 0, "net_spin_μB": 1, "structure_in_HSE06": {"point_group_within_0.04_Å": "1", "in_words": "One Ge has 3 C at 1.95 to 2.05 Å, and lies 0.23 Å from a site of Si, which in the perfect crystal has 4 neighbours at a mean 1.89 Å. One F lies between the sites, with 1 Si at 1.65 Å. A site of C, which in the perfect crystal has 4 neighbours at a mean 1.88 Å, is empty, with 1 Ge at 1.80 Å, 1 Si at 1.89 Å, 1 Si at 2.21 Å and 1 Si at 2.43 Å from its middle. The host's other largest moves are Si by 0.55 Å and Si by 0.34 Å. The largest moments, in μB, are 0.28 on Si.", "nearest_atoms_Å": ["Ge -0.26 1.21 0.69", "F 0.36 -0.77 -0.66", "Si -0.03 -0.48 -2.24", "Si -1.68 -1.18 0.71", "C -0.12 1.35 2.63", "C -1.73 2.27 -0.04", "C 1.40 2.16 -0.04", "Si 1.89 -1.58 0.76"]}, "Bader_charges_and_volumes_in_HSE06": "Ge +1.13 e and 12.7 Å³; F -0.97 e and 10.1 Å³", "elastic_dipole_eV": {"HSE06": [12.0, 1.8, 22.8, 1.4, -2.2, -8.5], "DD-r²SCAN": [12.2, 1.6, 23.4, 1.5, -2.3, -8.9], "r²SCAN": [12.1, 2.1, 22.9, 1.4, -2.1, -8.3]}, "relaxation_volume_Å3": {"HSE06": 8.4, "DD-r²SCAN": 8.5, "r²SCAN": 8.8}, "slopes_of_the_formation_energy": {"meV_per_%_of_biaxial_strain": {"(0 0 1)": {"HSE06": -92, "DD-r²SCAN": -96, "r²SCAN": -102}}, "meV_per_%_of_strain_under_uniaxial_stress": {"[1 0 0]": {"HSE06": -98, "DD-r²SCAN": -102, "r²SCAN": -101}, "[1 1 0]": {"HSE06": 83, "DD-r²SCAN": 86, "r²SCAN": 75}, "[0 1 0]": {"HSE06": -95, "DD-r²SCAN": -99, "r²SCAN": -97}}}}], "levels": [{"transition": "(+3/+1)", "notes": ["These charges' lowest forms are different centres, on unlike sites, along unlike axes or with their parts exchanged. So this level and its shifts hold only if the defect can move from one to the other."], "above_the_valence_band_eV": {"HSE06": 0.87, "DD-r²SCAN": 0.98, "r²SCAN": 0.46}, "growth_of_its_distance_from_the_valence_band_meV_per_GPa": {"HSE06": -2, "DD-r²SCAN": -2, "r²SCAN": -2}, "growth_of_its_distance_from_the_conduction_band_meV_per_GPa": {"HSE06": 5, "DD-r²SCAN": 5, "r²SCAN": 4}}, {"transition": "(+1/0)", "above_the_valence_band_eV": {"HSE06": 2.88, "DD-r²SCAN": 2.99, "r²SCAN": 2.39}, "growth_of_its_distance_from_the_valence_band_meV_per_GPa": {"HSE06": 11, "DD-r²SCAN": 12, "r²SCAN": 11}, "growth_of_its_distance_from_the_conduction_band_meV_per_GPa": {"HSE06": -9, "DD-r²SCAN": -9, "r²SCAN": -9}}], "agreement_of_the_methods": "Each of the defect's volumes and slopes has 3 methods. Of the 19 that aren't close to zero, they agree on every sign, and their range is a median 4% of the largest size. They agree on the order of the charges' volumes.", "series_in_HSE06": {"hydrostatic_pressure": {"volume_change_%": [-1.5, 0.0, 1.5], "pressure_GPa": [3.6, 0.0, -3.38], "band_gap_eV": [3.153, 3.146, 3.138], "charge_+3": {"change_in_formation_energy_meV": [162, 0, -162], "the_same_at_the_conduction_band_meV": [183, 0, -186], "mean_distance_from_Ge_to_its_3_nearest_C_Å": [1.869, 1.877, 1.885], "mean_distance_from_F_to_its_1_nearest_Si_Å": [1.882, 1.856, 1.838]}, "charge_+1": {"change_in_formation_energy_meV": [144, 0, -145], "the_same_at_the_conduction_band_meV": [151, 0, -153], "mean_distance_from_Ge_to_its_3_nearest_C_Å": [1.964, 1.973, 1.982], "mean_distance_from_F_to_its_2_nearest_Si_Å": [1.782, 1.789, 1.796]}, "charge_0": {"change_in_formation_energy_meV": [182, 0, -185], "mean_distance_from_Ge_to_its_3_nearest_C_Å": [1.976, 1.986, 1.995], "mean_distance_from_F_to_its_1_nearest_Si_Å": [1.65, 1.648, 1.645]}, "(+3/+1)_between_different_centres_above_the_valence_band_eV": [0.86, 0.869, 0.878], "(+1/0)_above_the_valence_band_eV": [2.914, 2.876, 2.836]}, "biaxial_strain_on_(0 0 1)": {"strain_%": [-2.0, -1.0, 0.0, 1.0, 2.0], "stress_GPa": [-13.7, -6.58, 0.0, 6.06, 11.62], "volume_change_per_unit_strain": 1.8, "band_gap_eV": [2.986, 3.073, 3.146, 3.145, 3.042], "rise_of_the_valence_top_beyond_its_mean_slope_meV": [13, 3, 0, 64, 161], "charge_+3": {"change_in_formation_energy_meV": [634, 318, 0, -138, -195], "the_same_at_the_conduction_band_meV": [154, 98, 0, -141, -507], "mean_distance_from_Ge_to_its_3_nearest_C_Å": [1.848, 1.863, 1.877, 1.892, 1.908], "mean_distance_from_F_to_its_1_nearest_Si_Å": [2.043, 1.909, 1.856, 1.827, 1.805]}, "charge_+1": {"change_in_formation_energy_meV": [231, 135, 0, -105, -208], "the_same_at_the_conduction_band_meV": [71, 62, 0, -106, -312], "mean_distance_from_Ge_to_its_3_nearest_C_Å": [1.952, 1.963, 1.973, 1.982, 1.991], "mean_distance_from_F_to_its_2_nearest_Si_Å": [1.793, 1.787, 1.789, 1.794, 1.802]}, "charge_0": {"change_in_formation_energy_meV": [98, 72, 0, -111, -258], "mean_distance_from_Ge_to_its_3_nearest_C_Å": [1.967, 1.976, 1.986, 1.995, 2.004], "mean_distance_from_F_to_its_1_nearest_Si_Å": [1.628, 1.638, 1.648, 1.656, 1.667]}, "(+3/+1)_between_different_centres_above_the_valence_band_eV": [0.667, 0.777, 0.869, 0.885, 0.862], "(+1/0)_above_the_valence_band_eV": [2.743, 2.813, 2.876, 2.87, 2.826]}, "uniaxial_stress_along_[1 0 0]_unless_another_is_named": {"strain_%": [-1.0, 0.0, 1.0], "stress_GPa": [-5.12, 0.0, 4.87], "volume_change_per_unit_strain": 0.71, "band_gap_eV": [3.04, 3.146, 3.069], "rise_of_the_valence_top_beyond_its_mean_slope_meV": [55, 0, 50], "charge_+3": {"direction": ["[1 1 0]", null, "[1 0 0]"], "change_in_formation_energy_meV": [272, 0, 5], "the_same_at_the_conduction_band_meV": [-46, 0, -226], "mean_distance_from_Ge_to_its_3_nearest_C_Å": [1.871, 1.877, 1.883], "mean_distance_from_F_to_its_1_nearest_Si_Å": [1.91, 1.856, 1.837]}, "charge_+1": {"direction": ["[1 1 0]", null, "[0 1 0]"], "change_in_formation_energy_meV": [-19, 0, -80], "the_same_at_the_conduction_band_meV": [-125, 0, -157], "mean_distance_from_Ge_to_its_3_nearest_C_Å": [1.971, 1.973, 1.98], "mean_distance_from_F_to_its_2_nearest_Si_Å": [1.79, 1.789, 1.792]}, "charge_0": {"direction": ["[1 1 0]", null, "[1 0 0]"], "change_in_formation_energy_meV": [-93, 0, -106], "mean_distance_from_Ge_to_its_3_nearest_C_Å": [1.983, 1.986, 1.992], "mean_distance_from_F_to_its_1_nearest_Si_Å": [1.647, 1.648, 1.652]}, "(+3/+1)_between_different_centres_above_the_valence_band_eV": [0.723, 0.869, 0.826], "(+1/0)_above_the_valence_band_eV": [2.802, 2.876, 2.85]}}, "run_times": ["HSE06 relaxation and search for lower states of the perfect supercell, in the DFT code (400 atoms): 40 s on one H200.", "HSE06 relaxation and search for lower states, in the DFT code, 3 runs (400 atoms): 46 to 55 s each on one H100.", "HSE06 relaxations and searches for lower states under strain of the perfect supercell, in the DFT code, 3 runs (400 atoms): 72 to 78 s each on one H200.", "HSE06 relaxations and searches for lower states under strain of the perfect supercell, in the DFT code, 2 runs (400 atoms): 73 to 140 s each on one H100.", "HSE06 relaxations and searches for lower states under strain, in the DFT code, 3 runs (400 atoms): 307 to 345 s each on one H100.", "DD-r²SCAN relaxation and search for lower states of the perfect supercell, in the DFT code (400 atoms): 55 s on one H200.", "DD-r²SCAN relaxation and search for lower states, in the DFT code, 3 runs (400 atoms): 56 to 73 s each on one H100.", "r²SCAN relaxation and search for lower states of the perfect supercell, in the DFT code (400 atoms): 135 s on 16 vCPUs (AMD EPYC).", "r²SCAN relaxation and search for lower states, in the DFT code, 3 runs (400 atoms): 261 to 389 s each on 16 vCPUs (AMD EPYC 9755)."]}